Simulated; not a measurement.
{"formula": "Tl(SO4)(OH)", "space_group": "P1", "property": "effective masses", "method": {"name": "r²SCAN without spin–orbit coupling or phonons, as the bare bands' conductivity masses, averaged over each edge's carriers at 300 K", "program": "The DFT code and BoltzTraP2 26.3.1", "known_error": "We have no test on bands as narrow as its holes', whose masses depend strongly on the functional, and whose real carriers often hop as small polarons, while in our tests the electrons' masses of 12 semiconductors were 8% off HSE06's."}, "notes": ["A carrier's mass is the harmonic mean over directions.", "The distance to the next band is the least at one k-point, among the states within 0.1 eV of the edge.", "The remaining notes are on the crystal's structure and ground state.", "The gap in r²SCAN is typically 20 to 30% too narrow, by our tests."], "structure": {"cell": {"a": 5.336, "b": 5.437, "c": 7.717, "alpha": 108.41, "beta": 108.57, "gamma": 93.86}, "sites": [["Tl", "1a", 0, 0, 0], ["Tl", "1a", 0.4997, 0.0046, 0.4967], ["H", "1a", 0.0451, 0.7123, 0.2217], ["H", "1a", 0.9601, 0.29, 0.778], ["S", "1a", 0.3487, 0.6033, 0.7474], ["S", "1a", 0.6556, 0.3979, 0.2453], ["O", "1a", 0.1202, 0.8981, 0.2558], ["O", "1a", 0.1607, 0.6308, 0.8571], ["O", "1a", 0.2933, 0.7744, 0.6294], ["O", "1a", 0.2867, 0.3232, 0.6219], ["O", "1a", 0.4305, 0.2151, 0.0728], ["O", "1a", 0.6314, 0.6732, 0.8834], ["O", "1a", 0.6163, 0.6735, 0.286], ["O", "1a", 0.6888, 0.3288, 0.4206], ["O", "1a", 0.8592, 0.117, 0.7524], ["O", "1a", 0.9049, 0.3822, 0.1959]], "relaxed_in": "r²SCAN", "starting_structure": "a guess, made by putting other elements into another crystal's structure, and relaxing or resizing it with learned potentials"}, "values": {"electron_mass_mₑ": 0.53, "electron_masses_by_direction_mₑ": {"at 11° from [011]": 0.46, "at 22° from [1−11]": 0.47, "at 11° from [110]": 0.72}, "electron_density_of_states_mass_mₑ": 0.52, "effective_density_of_conduction_states_at_300_K_per_cm3": 9.5e+18, "conduction_bottom_at": "Γ", "distance_to_the_next_conduction_band_eV": 2.66, "hole_mass_mₑ": 4.5, "hole_masses_by_direction_mₑ": {"at 12° from [1−10]": 2.3, "at 12° from the normal to the ab plane": 6.7, "at 6° from [110]": 11}, "hole_density_of_states_mass_mₑ": 6.2, "effective_density_of_valence_states_at_300_K_per_cm3": 3.8e+20, "valence_top_at": "Γ", "distance_to_the_next_valence_band_eV": 0.02}, "ground_state": {"method": "r²SCAN", "program": "dft", "energy_above_hull_meV_per_atom": 10, "magnetic_order": "none"}, "run_times": {"this_property": ["r²SCAN single point with band energies, 5 runs (16 atoms, 54 k-points): from 10 s (bands at 266 k-points) to 29 s (bands at 152 k-points) on 16 vCPUs (Intel Xeon), summing to 95 s.", "r²SCAN single point with band energies (16 atoms, 54 k-points, bands at 1 k-point): 20 s on 4 vCPUs (Intel Xeon).", "BoltzTraP2, band interpolation and Boltzmann transport (16 atoms, 7 bands, 683 irreducible k-points): 13 s on 4 vCPUs (AMD EPYC).", "Together these used 28 vCPU-minutes."]}}